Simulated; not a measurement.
{"formula": "KSr2IO6", "space_group": "P2_1/c", "property": "effective masses", "method": {"name": "r²SCAN without spin–orbit coupling or phonons, as the bare bands' conductivity masses, averaged over each edge's carriers at 300 K", "program": "The DFT code and BoltzTraP2 26.3.1", "known_error": "We have no test on bands as narrow as its holes', whose masses depend strongly on the functional, and whose real carriers often hop as small polarons, while in our tests the electrons' masses of 12 semiconductors were 8% off HSE06's."}, "notes": ["A carrier's mass is the harmonic mean over directions.", "The distance to the next band is the least at one k-point, among the states within 0.1 eV of the edge.", "Coordinates of k are in the reciprocal axes of the conventional cell.", "The remaining notes are on the crystal's structure and ground state.", "The gap in r²SCAN is typically 20 to 30% too narrow, by our tests."], "caution": "The crystal's structure or ground state is in some doubt; see the notes after the results.", "values": {"electron_mass_mₑ": 0.68, "electron_masses_by_direction_mₑ": {"along b": 0.6, "at 4° from a": 0.7, "at 4° from the normal to the ab plane": 0.75}, "electron_density_of_states_mass_mₑ": 0.65, "effective_density_of_conduction_states_at_300_K_per_cm3": 1.3e+19, "conduction_bottom_at": "Γ", "distance_to_the_next_conduction_band_eV": 0.3, "hole_mass_mₑ": 7.7, "hole_masses_by_direction_mₑ": {"normal to the ab plane": 6.1, "along b": 6.7, "along a": 13}, "hole_density_of_states_mass_mₑ": 11, "effective_density_of_valence_states_at_300_K_per_cm3": 8.8e+20, "valence_top_at": "zone-boundary point k = (0.5, 0, 0)", "distance_to_the_next_valence_band_eV": 0.0}, "structure": {"cell": {"a": 5.86, "b": 6.222, "c": 10.137, "beta": 124.03}, "sites": [["K", "2a", 0, 0, 0], ["Sr", "4e", 0.2243, 0.0523, 0.7418], ["I", "2d", 0.5, 0, 0.5], ["O", "4e", 0.1979, 0.1632, 0.4615], ["O", "4e", 0.2688, 0.7454, 0.9171], ["O", "4e", 0.4103, 0.0709, 0.2954]], "relaxed_in": "r²SCAN", "starting_structure": "a guess, made by putting other elements into another crystal's structure, and relaxing or resizing it with learned potentials"}, "ground_state": {"method": "r²SCAN", "program": "dft", "energy_above_hull_meV_per_atom": 0, "magnetic_order": "none"}, "notes_on_the_results": {"notes": ["The remaining notes are on the crystal's structure and ground state.", "Learned potentials relaxed some other structures of this formula and put them higher, and DFT didn't calculate them, so one may still be lower."]}, "run_times": {"this_property": ["r²SCAN single point with band energies, 5 runs (20 atoms, 36 k-points): from 12 s (bands at 57 k-points) to 35 s (bands at 320 k-points) on 16 vCPUs, summing to 2.1 min.", "BoltzTraP2, band interpolation and Boltzmann transport (20 atoms, 8 bands, 537 irreducible k-points): 6 s on 4 vCPUs (AMD EPYC).", "Together these used 34 vCPU-minutes."]}}